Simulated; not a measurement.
{"series": "Adsorption of the radicals CH3, NH2, OH and F on hydroxylated hexagonal La₂O₃(0001), with 10.0 OH per nm²", "what_changes": "the element", "about": "These values are gathered from the members' own records, and the series may have further members that aren't given here. A pair of members is compared in the methods that have both. The methods disagree on it if two put it in opposite orders, each by more than any stated margin, and it's otherwise too close to tell if one is within that margin. Signs are counted likewise. A percentage is null where the mean size is within the margin. Agreement between methods doesn't show that they're right.", "quantities": [{"quantity": "adsorption energy, in eV", "methods_and_checks": ["Plane-wave PAW DFT, with one adsorbate in a periodic slab's cell. A learned potential proposed the poses, r²SCAN+rVV10 relaxed the best, and the other functionals took its lowest structure, which they relaxed again on metals and left as it was elsewhere, so another form may be lower in them. Each value is for the lowest structure found in which the adsorbate stays whole, counted from the clean slab and the free adsorbate, and is negative for binding. A member that reacted in every start, or in effect in its lowest structure, is missing. Reactions weren't searched for and no barrier was calculated, so a member with no remark on a lower product may be only metastable too. Members can also differ in their cell, as each one's coverage shows, and unlike surfaces in their slab's thickness and in how fully they're ended."], "members": [{"member": "NH2", "note": "0.8 per nm²; N bonded to the surface's La at 2.73 Å, hydrogen-bonded; counted from a metastable form of the clean slab; its class is unchecked against measurements", "r²SCAN+rVV10": -0.65, "rev-vdW-DF2": -0.68, "RPBE-D3": -0.61, "HSE06-D3": -0.54, "ωB97M-V": -0.51}, {"member": "OH", "note": "0.8 per nm²; O bonded to the surface's La at 2.48 Å, hydrogen-bonded; counted from a metastable form of the clean slab; its class is unchecked against measurements", "r²SCAN+rVV10": -1.91, "rev-vdW-DF2": -2.01, "RPBE-D3": -1.59, "HSE06-D3": -1.7, "ωB97M-V": -1.66}, {"member": "F", "note": "0.8 per nm²; F bonded to the surface's La at 2.38 Å, hydrogen-bonded; counted from a metastable form of the clean slab; its class is unchecked against measurements", "r²SCAN+rVV10": -3.49, "rev-vdW-DF2": -3.6, "RPBE-D3": -3.14, "HSE06-D3": -3.17, "ωB97M-V": -3.16}], "agreement": {"margin": 0.05, "all methods": {"on_each_member's_sign": {"agree": 3, "disagree": 0}, "on_each_pair's_order": {"agree": 3, "disagree": 0}}, "rev-vdW-DF2 against r²SCAN+rVV10": {"on_each_member's_sign": {"agree": 3, "disagree": 0}, "on_each_pair's_order": {"agree": 3, "disagree": 0}, "mean_difference": -0.08, "mean_absolute_difference_as_percent_of_the_mean_size": 4.0, "mean_absolute_difference_in_changes_between_members_as_percent_of_their_mean_size": 2.8}, "RPBE-D3 against r²SCAN+rVV10": {"on_each_member's_sign": {"agree": 3, "disagree": 0}, "on_each_pair's_order": {"agree": 3, "disagree": 0}, "mean_difference": 0.237, "mean_absolute_difference_as_percent_of_the_mean_size": 11.7, "mean_absolute_difference_in_changes_between_members_as_percent_of_their_mean_size": 10.9}, "HSE06-D3 against r²SCAN+rVV10": {"on_each_member's_sign": {"agree": 3, "disagree": 0}, "on_each_pair's_order": {"agree": 3, "disagree": 0}, "mean_difference": 0.213, "mean_absolute_difference_as_percent_of_the_mean_size": 10.6, "mean_absolute_difference_in_changes_between_members_as_percent_of_their_mean_size": 7.4}, "ωB97M-V against r²SCAN+rVV10": {"on_each_member's_sign": {"agree": 3, "disagree": 0}, "on_each_pair's_order": {"agree": 3, "disagree": 0}, "mean_difference": 0.24, "mean_absolute_difference_as_percent_of_the_mean_size": 11.9, "mean_absolute_difference_in_changes_between_members_as_percent_of_their_mean_size": 6.7}}}]}